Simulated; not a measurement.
{"formula": "Ca2Ag3TaO6", "space_group": "C2/m", "property": "band gap", "method": {"name": "HSE06, without phonons or spin–orbit coupling, but for the values that name the coupling", "program": "dft", "known_error": "In our tests on 25 oxides of early transition metals to which it gave 2 to 4 eV, HSE06 missed the measured gap, mostly an edge of absorption, by 0.4 eV on average, and was usually too wide."}, "notes": ["HSE06's band edges were sought on its k-mesh, at points where the ground state's bands lie at or near their edges, and where its own levels pointed to a narrower gap. So a place that symmetry doesn't fix is usually taken from those bands, and is only rough.", "The change that spin–orbit coupling makes to the gap is from HSE06 made self-consistent with it.", "Coordinates of k are in the reciprocal axes of the conventional cell."], "values": {"band_gap_eV": 3.23, "gap_type": "indirect", "valence_top_at": "near k = (0, 0, 0.25)", "conduction_bottom_at": "Γ", "least_direct_gap_eV": 3.26, "least_direct_gap_at": "Γ", "band_gap_with_spin_orbit_eV": 3.21, "least_direct_gap_with_spin_orbit_eV": 3.24}, "structure": {"cell": {"a": 5.827, "b": 10.102, "c": 6.546, "beta": 107.6}, "sites": [["Ag", "2a", 0, 0, 0], ["Ag", "4g", 0, 0.3477, 0], ["Ca", "4h", 0, 0.1667, 0.5], ["Ta", "2d", 0, 0.5, 0.5], ["O", "4i", 0.1522, 0, 0.3289], ["O", "8j", 0.0871, 0.3547, 0.3299]], "relaxed_in": "r²SCAN", "starting_structure": "a guess, made by putting other elements into another crystal's structure, and relaxing or resizing it with learned potentials"}, "ground_state": {"method": "r²SCAN", "program": "dft", "energy_above_hull_meV_per_atom": 0, "band_gap_eV": 2.25, "band_gap_with_spin_orbit_eV": 2.23, "magnetic_order": "none"}, "notes_on_the_results": {"notes": ["At their nearest, the two edges' k-points lie 0.25 Å⁻¹ apart."]}, "run_times": {"this_property": ["HSE06 single point with band energies, 2 runs (12 atoms, bands at 2 k-points): 9 s (3×3×3 k-mesh) and 26 s (4×4×4 k-mesh) on 16 vCPUs (AMD EPYC).", "HSE06+SOC single point with band energies (12 atoms, 3×3×3 k-mesh, bands at 2 k-points): 67 s on 16 vCPUs (AMD EPYC).", "Together these used 27 vCPU-minutes."]}}